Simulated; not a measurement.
{"property": "how strain changes a point defect's energies", "host": "polar orthorhombic HfO2", "formula": "HfO2", "defect": "F on a site of O paired with La on a site of Hf", "symbol": "F_O–La_Hf", "method": "Plane-wave PAW DFT, in a supercell of 144 sites with one k-point away from Γ, Gaussian smearing of 0.01 eV and no symmetry, at 0 K and without vibrations, dispersion or spin–orbit coupling. Each charge starts from its own lowest site, structure and spin, which a search of many sites, rebonded shapes and random moves had found in r²SCAN and HSE06, without strain and with an older build. HSE06 relaxed the atoms to 0.005 eV/Å without strain, and to 0.01 at each strain of the series. DD-r²SCAN and r²SCAN each moved the atoms again, without strain. Each method has its own lattice and elastic constants, and its cutoff's middle is 510 eV in HSE06, 570 eV in DD-r²SCAN and 570 eV in r²SCAN. DD-r²SCAN is a dielectric-dependent global hybrid on r²SCAN, whose 21.2% of exact exchange is the inverse of r²SCAN's optical permittivity. Each relaxed cell was searched for lower electronic states. A strained one starts from the unstrained structure and magnetic order, so another form may come lower under strain. Dipoles come from the stress less the perfect supercell's, averaged over the defect's own symmetry. Charged formation energies have Kumagai and Oba's correction, with r²SCAN's static permittivity and its slope in the strain. Their dipoles take the band edge's own slope, in place of the program's estimated offset.", "known_error": "Against measurements, and as a share of their mean size, HSE06 missed the volumes of 12 dopants in Si, Ge, GaAs and diamond by 20% on average, the pressure shifts of 16 levels in Si, Ge, GaAs and InP by 19%, and the traceless dipoles of 6 defects in Si and diamond by 26%, with every clear sign right. Most of those levels' shifts are largely the band's own. No other host was checked, and so no oxide or nitride.", "definitions": "Strain and stress are positive in tension. The conventional cell's a lies along x and its b in the plane of x and y, and tensors are listed as xx, yy, zz, yz, xz and xy. The elastic dipole is minus the formation energy's slope in the strain, with the atoms' chemical potentials fixed. The relaxation volume is that energy's slope in the pressure, where 1 Å³ is 6.24 meV/GPa. It's the crystal's change of volume at a fixed number of sites. An atom's listed neighbours are only its nearest, and may leave out bonds that are over about a tenth longer. A charged defect's values depend on where its electrons go, and have the Fermi level tied to the valence band's top unless they name the conduction band. Where a strain splits either edge, dipoles and slopes take its mean, while the series takes the highest valence state and the lowest conduction one. Under biaxial strain the crystal is a film on the named plane with a free face, and under uniaxial stress a bar along the named direction with free sides, both by linear elasticity. The values hold only for the printed form and its copies under the host's symmetry. Any form on an unlike site or along an unlike bond wasn't strained, though it can lie close in energy and have slopes of the other sign.", "notes": ["By the search it can also take the charge +1 and +2, at which it wasn't strained."], "host_crystal": {"space_group": "Pca2_1", "a_b_c_Å": {"HSE06": [5.245, 5.034, 5.061], "DD-r²SCAN": [5.226, 5.017, 5.043], "r²SCAN": [5.246, 5.03, 5.059]}, "volume_per_atom_Å3": {"HSE06": 11.14, "DD-r²SCAN": 11.02, "r²SCAN": 11.12}, "bulk_modulus_GPa": {"HSE06": 222, "DD-r²SCAN": 235, "r²SCAN": 223}, "elastic_constants_in_HSE06_GPa": {"C11": 384, "C12": 146, "C13": 108, "C22": 425, "C23": 134, "C33": 416, "C44": 100, "C55": 93, "C66": 137}, "band_gap_eV": {"HSE06": 6.09, "DD-r²SCAN": 6.9, "r²SCAN": 4.94}, "gap_under_pressure_meV_per_GPa": {"HSE06": 8.8, "DD-r²SCAN": 11.3, "r²SCAN": 11.1}, "dipole_to_add_per_unit_charge_for_the_conduction_band_in_HSE06_eV": [-0.1, 2.9, 3.4, 0.0, 0.0, 0.0]}, "states": [{"charge": 0, "net_spin_μB": 0, "structure_in_HSE06": {"point_group_within_0.1_Å": "1", "in_words": "One F has 2 Hf at 2.12 to 2.18 Å, 1 La at 2.27 Å and 1 O at 2.32 Å, and lies 0.26 Å from a site of O, which in the perfect crystal has 3 neighbours at a mean 2.10 Å. One La has 6 O at 2.27 to 2.42 Å, 1 F at 2.27 Å and 1 O at 2.98 Å, and lies on a site of Hf, which in the perfect crystal has 7 neighbours at a mean 2.15 Å.", "nearest_atoms_Å": ["F -0.42 0.96 -0.44", "La 0.43 -0.95 0.45", "Hf 0.17 1.83 -2.28", "Hf -2.24 1.83 0.40", "O -1.02 -2.09 1.78", "O -1.12 3.12 -0.90", "O 2.34 0.12 -0.42", "O 1.10 0.07 2.48", "O 1.79 -2.40 1.76", "O 1.66 -2.44 -0.94", "O -1.20 -2.06 -0.94", "O -1.51 0.65 2.06"]}, "Bader_charges_and_volumes_in_HSE06": "F -0.82 e and 10.4 Å³; La +2.21 e and 15.9 Å³; the perfect host's Hf +2.78 e and 9.7 Å³; the perfect host's O -1.39 e and 11.9 Å³", "elastic_dipole_eV": {"HSE06": [17.4, 20.1, 19.9, -4.1, 1.1, -1.7], "DD-r²SCAN": [18.4, 21.1, 20.5, -4.2, 1.2, -1.7], "r²SCAN": [17.6, 20.4, 19.9, -4.1, 1.1, -1.8]}, "relaxation_volume_Å3": {"HSE06": 13.8, "DD-r²SCAN": 13.6, "r²SCAN": 13.8}, "slopes_of_the_formation_energy": {"meV_per_%_of_biaxial_strain": {"(0 0 1)": {"HSE06": -259, "DD-r²SCAN": -272, "r²SCAN": -261}}, "meV_per_%_of_strain_under_uniaxial_stress": {"[1 0 0]": {"HSE06": -82, "DD-r²SCAN": -83, "r²SCAN": -80}}}}, {"charge": -2, "net_spin_μB": 0, "structure_in_HSE06": {"point_group_within_0.1_Å": "1", "in_words": "One F has 1 Hf at 2.10 Å, 1 Hf at 2.25 Å, 1 La at 2.29 Å and 3 O at 2.31 to 2.49 Å, and lies 0.70 Å from a site of O, which in the perfect crystal has 3 neighbours at a mean 2.10 Å. One La has 1 F at 2.29 Å and 6 O at 2.30 to 2.51 Å, and lies 0.24 Å from a site of Hf, which in the perfect crystal has 7 neighbours at a mean 2.15 Å. The host's other largest moves are O by 0.38 Å.", "nearest_atoms_Å": ["F -0.58 0.68 -0.70", "La 0.58 -0.68 0.72", "Hf 0.34 1.93 -2.13", "Hf -1.87 1.87 0.70", "O -0.85 -1.97 1.97", "O -1.43 0.82 -2.85", "O 1.26 0.14 2.78", "O 2.54 0.21 -0.21", "O -2.82 0.14 -0.07", "O 1.95 -2.27 1.95", "O -0.88 3.16 -0.73", "O -1.02 -1.97 -0.72", "O 1.81 -2.30 -0.72"]}, "Bader_charges_and_volumes_in_HSE06": "F -0.84 e and 9.6 Å³; La +2.09 e and 16.5 Å³", "elastic_dipole_eV": {"HSE06": [16.0, 21.7, 30.2, -5.4, -0.5, -0.4], "DD-r²SCAN": [17.8, 22.7, 31.5, -5.7, -0.7, -0.4], "r²SCAN": [16.8, 22.0, 30.7, -5.3, -0.4, -0.5]}, "relaxation_volume_Å3": {"HSE06": 16.3, "DD-r²SCAN": 16.4, "r²SCAN": 16.7}, "relaxation_volume_with_the_Fermi_level_at_the_conduction_band_Å3": {"HSE06": 13.5, "DD-r²SCAN": 12.8, "r²SCAN": 13.1}, "slopes_of_the_formation_energy": {"meV_per_%_of_biaxial_strain": {"(0 0 1)": {"HSE06": -202, "DD-r²SCAN": -216, "r²SCAN": -204}}, "meV_per_%_of_strain_under_uniaxial_stress": {"[1 0 0]": {"HSE06": -47, "DD-r²SCAN": -53, "r²SCAN": -48}}}}], "levels": [{"transition": "(0/-2)", "above_the_valence_band_eV": {"HSE06": 5.53, "DD-r²SCAN": 6.01, "r²SCAN": 4.68}, "growth_of_its_distance_from_the_valence_band_meV_per_GPa": {"HSE06": 8, "DD-r²SCAN": 9, "r²SCAN": 9}, "growth_of_its_distance_from_the_conduction_band_meV_per_GPa": {"HSE06": 1, "DD-r²SCAN": 3, "r²SCAN": 2}}], "agreement_of_the_methods": "Each of the defect's volumes and slopes has 3 methods. Of the 8 that aren't close to zero, they agree on every sign, and their range is a median 5% of the largest size. They agree on the order of the charges' volumes.", "series_in_HSE06": {"hydrostatic_pressure": {"volume_change_%": [-1.5, 0.0, 1.5], "pressure_GPa": [3.48, 0.0, -3.15], "band_gap_eV": [6.121, 6.085, 6.062], "charge_0": {"change_in_formation_energy_meV": [288, 0, -281], "mean_distance_from_F_to_its_2_nearest_Hf_Å": [2.143, 2.152, 2.163], "mean_distance_from_La_to_its_6_nearest_O_Å": [2.35, 2.361, 2.373]}, "charge_-2": {"change_in_formation_energy_meV": [347, 0, -327], "mean_distance_from_F_to_its_2_nearest_Hf_Å": [2.161, 2.174, 2.188], "mean_distance_from_La_to_its_1_nearest_F_Å": [2.274, 2.286, 2.297]}, "(0/-2)_above_the_valence_band_eV": [5.558, 5.529, 5.505]}, "biaxial_strain_on_(0 0 1)": {"strain_%": [-2.0, -1.0, 0.0, 1.0, 2.0], "stress_GPa": [-10.51, -5.04, 0.0, 4.52, 8.34], "volume_change_per_unit_strain": 1.42, "band_gap_eV": [6.093, 6.098, 6.085, 6.081, 6.102], "rise_of_the_valence_top_beyond_its_mean_slope_meV": [17, -2, 0, -3, -18], "charge_0": {"change_in_formation_energy_meV": [516, 260, 0, -256, -499], "mean_distance_from_F_to_its_2_nearest_Hf_Å": [2.134, 2.144, 2.152, 2.161, 2.169], "mean_distance_from_La_to_its_6_nearest_O_Å": [2.343, 2.352, 2.361, 2.372, 2.383]}, "charge_-2": {"change_in_formation_energy_meV": [344, 202, 0, -198, -368], "mean_distance_from_F_to_its_2_nearest_Hf_Å": [2.163, 2.168, 2.174, 2.18, 2.187], "mean_distance_from_La_to_its_1_nearest_F_Å": [2.274, 2.28, 2.286, 2.293, 2.301]}, "(0/-2)_above_the_valence_band_eV": [5.443, 5.499, 5.529, 5.557, 5.594]}, "uniaxial_stress_along_[1 0 0]": {"strain_%": [-1.0, 0.0, 1.0], "stress_GPa": [-3.36, 0.0, 3.11], "volume_change_per_unit_strain": 0.54, "band_gap_eV": [6.071, 6.085, 6.102], "charge_0": {"change_in_formation_energy_meV": [82, 0, -81], "mean_distance_from_F_to_its_2_nearest_Hf_Å": [2.147, 2.152, 2.158], "mean_distance_from_La_to_its_6_nearest_O_Å": [2.357, 2.361, 2.365]}, "charge_-2": {"change_in_formation_energy_meV": [46, 0, -46], "mean_distance_from_F_to_its_2_nearest_Hf_Å": [2.169, 2.174, 2.179], "mean_distance_from_La_to_its_1_nearest_F_Å": [2.283, 2.286, 2.289]}, "(0/-2)_above_the_valence_band_eV": [5.511, 5.529, 5.546]}}, "run_times": ["HSE06 relaxation and search for lower states of the perfect supercell, in the DFT code (144 atoms): 43 s on one H200.", "HSE06 relaxation and search for lower states, in the DFT code, 2 runs (144 atoms): 43 to 70 s each on one H100.", "HSE06 relaxations and searches for lower states under strain of the perfect supercell, in the DFT code, 3 runs (144 atoms): 71 to 142 s each on one H200.", "HSE06 relaxations and searches for lower states under strain, in the DFT code, 2 runs (144 atoms): 275 to 354 s each on one H100.", "DD-r²SCAN relaxation and search for lower states of the perfect supercell, in the DFT code (144 atoms): 57 s on one H100.", "DD-r²SCAN relaxation and search for lower states, in the DFT code, 2 runs (144 atoms): 56 to 71 s each on one H100.", "r²SCAN relaxation and search for lower states of the perfect supercell, in the DFT code (144 atoms): 171 s on 16 vCPUs (AMD EPYC).", "r²SCAN relaxation and search for lower states, in the DFT code, 2 runs (144 atoms): 263 to 412 s each on 16 vCPUs (AMD EPYC, AMD EPYC 9755)."]}